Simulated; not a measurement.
{"formula": "Ba2ZnF6", "space_group": "Cmce", "property": "elastic stiffness", "method": {"name": "r²SCAN, from the stresses under strains of about 1% with the atoms relaxed, at 0 K", "program": "dft", "known_error": "In our tests of r²SCAN on semiconductors and insulators without moments, the bulk modulus was typically 6% from the measured one (167 crystals), and the shear modulus 4%, mostly too high (57)."}, "notes": ["The constants are the independent ones, in Voigt's notation, with x along a and y in the plane of a and b.", "The first three moduli are a polycrystal's, as Hill's means of Reuss's and Voigt's bounds, and they give the sound speeds and the Debye temperature. The hydrostatic bulk modulus is a single crystal's, in the limit of zero pressure. The minimum conductivity is Cahill's estimate of what vibrations alone would carry in the same solid fully disordered, at high temperature, and isn't the crystal's.", "An elastically stable crystal can still have unstable vibrations.", "The remaining notes are on the crystal's structure and ground state.", "The gap of a halide in r²SCAN is typically 25 to 35% too narrow, by our tests."], "values": {"bulk_modulus_GPa": 70.1, "shear_modulus_GPa": 29.5, "young_modulus_GPa": 77.6, "poisson_ratio": 0.32, "elastically_stable": true, "elastic_constants_GPa": {"C11": 95.5, "C12": 57.2, "C13": 57.1, "C22": 102, "C23": 51.6, "C33": 101, "C44": 41.7, "C55": 33.8, "C66": 32.8}, "density_g_per_cm3": 5.56, "hydrostatic_bulk_modulus_GPa": 70.1, "bulk_modulus_bounds_GPa": [70.1, 70.1], "shear_modulus_bounds_GPa": [28.4, 30.5], "universal_anisotropy_index": 0.37, "bulk_over_shear_modulus": 2.38, "young_moduli_along_x_y_z_GPa": [52.9, 63.6, 62.5], "linear_compressibilities_along_x_y_z_per_TPa": [4.81, 4.66, 4.79], "longitudinal_sound_speed_km_per_s": 4.44, "transverse_sound_speed_km_per_s": 2.3, "mean_sound_speed_km_per_s": 2.58, "debye_temperature_K": 311, "minimum_lattice_thermal_conductivity_W_per_m_K": 0.82}, "structure": {"cell": {"a": 16.207, "b": 5.787, "c": 5.787}, "sites": [["Ba", "8d", 0.3491, 0, 0], ["Zn", "4a", 0, 0, 0], ["F", "8d", 0.1192, 0, 0], ["F", "8e", 0.25, 0.2483, 0.25], ["F", "8f", 0, 0.1968, 0.6968]], "relaxed_in": "r²SCAN", "starting_structure": "a guess, made by putting other elements into another crystal's structure, and relaxing or resizing it with learned potentials"}, "ground_state": {"method": "r²SCAN", "program": "dft", "energy_above_hull_meV_per_atom": 0, "magnetic_order": "none"}, "run_times": {"this_property": ["r²SCAN relaxation in a fixed cell for the elastic constants, 7 runs (18 atoms, 75 k-points): from 11 s to 20 s (both of those: 4 steps) on 16 vCPUs (AMD EPYC), summing to 1.8 min."]}}